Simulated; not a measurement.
{"formula": "Hf2RuPt5", "space_group": "Pbam", "property": "orbital make-up of the electronic states", "method": {"name": "r²SCAN, with Löwdin's projections of the states", "program": "our DFT code", "known_error": "In our tests on 61 crystals, our DFT code and VASP agreed within 0.05 eV on a centre and 1 point on a share nine times in ten, but another choice of orbitals often changes a share by 10 to 60% of itself, and typically moves a centre by 0.1 eV, or by 0.3 for an early metal's d and 0.7 for a metal's p."}, "notes": ["Our DFT code projects the states on free atoms' orbitals, made orthogonal by Löwdin's method, and our own script averages over energy, so counts and shares are approximate.", "A shell's centre is the mean energy of the middle 80% of its filled states, over all its element's atoms, and its marks are the means around their 10% and 90% points. Its count includes its share of the bonds, so a formally empty shell has one too.", "Energies are from the Fermi level, and states are counted down to −12 eV, or −17 for Hf 5d. A shell may have gaps between its marks, so its centre is a mean and needn't be a level. Weight in a distant band can pull a mark far out, and the centre too.", "Densities of states are of both spins, and are converged to about 5%, except beside narrow peaks and in dips. Those at the Fermi level are averaged over about 0.1 eV, so beside a steep edge they take in its tail.", "The rest of the states lies in shells that aren't named, such as most elements' outer s, or in no orbital, as between the atoms. Most metals' empty p shells aren't projected on, so their neighbours' counts and shares take in part of that weight.", "These states are calculated without spin–orbit coupling, which would split Hf 5d and Pt 5d."], "values": {"filled_shells": {"Hf 5d": {"electrons_per_atom": 2.9, "centre_eV": -3.62, "lower_mark_eV": -6.3, "upper_mark_eV": -1.0}, "Ru 4d": {"electrons_per_atom": 7.4, "centre_eV": -2.2, "lower_mark_eV": -5.2, "upper_mark_eV": -0.5}, "Pt 5d": {"electrons_per_atom": 8.9, "centre_eV": -3.82, "lower_mark_eV": -6.0, "upper_mark_eV": -1.5}}, "states_at_the_fermi_level_per_eV_per_atom": 0.56, "mean_states_per_eV_per_atom_in_ranges_from_the_fermi_level": {"−1.5 to 0 eV": 0.77, "−0.3 to 0 eV": 0.61, "0 to 0.3 eV": 0.46, "0 to 1.5 eV": 0.2}, "shares_at_the_fermi_level_percent": {"Pt 5d": 57, "Ru 4d": 29, "Hf 5d": 7, "the rest": 7}, "states_at_the_fermi_level_per_eV_per_atom_of_its_element": {"Hf 5d": 0.15, "Ru 4d": 1.31, "Pt 5d": 0.51}}, "structure": {"cell": {"a": 5.659, "b": 11.319, "c": 3.957}, "sites": [["Hf", "4g", 0.2396, 0.1215, 0], ["Ru", "2b", 0, 0, 0.5], ["Pt", "2d", 0, 0.5, 0.5], ["Pt", "4g", 0.2479, 0.3765, 0], ["Pt", "4h", 0.0068, 0.7509, 0.5]], "relaxed_in": "r²SCAN", "starting_structure": "a guess, made by putting other elements into another crystal's structure, and relaxing or resizing it with learned potentials"}, "ground_state": {"method": "r²SCAN", "program": "our DFT code", "energy_above_hull_meV_per_atom": 7, "magnetic_order": "none"}, "notes_on_the_results": {"notes": ["Within 1.5 eV of the Fermi level the density of states, per eV and atom and averaged over about 0.1 eV, is highest (1.10) at the lower end of that range. Within 1.5 eV of the Fermi level it is lowest (0.039) at +0.90 eV."]}, "run_times": {"this_property": ["Our DFT code, r²SCAN single point with density of states (16 atoms, 252 k-points, 1,224-point k-mesh for the density of states): 3.2 min on 16 vCPUs (Intel Xeon)."]}}